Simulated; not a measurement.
{"formula": "KCm(NH2)4", "space_group": "C2/c", "property": "Bader charges", "method": {"name": "r²SCAN, with Bader's analysis of the density", "program": "our DFT code", "known_error": "In our tests on over 100 crystals, our DFT code's and VASP's mean charges of an element differed by 0.01 e in the median, and by about 0.3 e at most, in perchlorates, where our DFT code's match a calculation with all the electrons."}, "notes": ["A Bader charge is not an oxidation state: in a salt it's usually smaller, and in an alloy it also counts how the atoms share the space.", "Our own script averages the atoms' charges, and gives any maximum of the density on a bond between two like atoms of a non-metal or metalloid to those atoms.", "The values leave out spin–orbit coupling.", "The remaining notes are on the crystal's structure and ground state.", "Nearly all the compounds of Cm from which the hull is built are copies of like elements' compounds, so a missing competing phase is likelier than usual.", "The gap in r²SCAN is typically 20 to 30% too narrow, by our tests.", "With spin–orbit coupling a gap in r²SCAN is usually too narrow, so it needn't be nearer the real one than the gap without.", "r²SCAN can choose the wrong magnetic order, or give one to a crystal that really has none."], "structure": {"cell": {"a": 7.331, "b": 16.832, "c": 6.042, "beta": 120.74}, "sites": [["K", "4e", 0, 0.1941, 0.25], ["Cm", "4e", 0, 0.431, 0.25], ["N", "8f", 0.2163, 0.3311, 0.2061], ["N", "8f", 0.2195, 0.453, 0.718], ["H", "8f", 0.1317, 0.0234, 0.1982], ["H", "8f", 0.1358, 0.1533, 0.755], ["H", "8f", 0.1537, 0.3034, 0.0317], ["H", "8f", 0.2211, 0.4166, 0.8543]], "relaxed_in": "r²SCAN", "starting_structure": "a guess, made by putting other elements into another crystal's structure, with its cell estimated from like compounds, by learned potentials and a fit to DFT's volumes"}, "values": {"mean_charges_e": {"K": 0.84, "Cm": 2.08, "N": -1.36, "H": 0.32}, "mean_basin_volumes_Å3": {"K": 21.2, "Cm": 19.0, "N": 19.4, "H": 5.3}}, "ground_state": {"method": "r²SCAN", "program": "our DFT code", "energy_above_hull_meV_per_atom": 0, "magnetic_order": "antiferromagnetic"}, "run_times": {"this_property": ["Our DFT code, r²SCAN single point with Bader charges (28 atoms, 120 k-points, spin-polarised): 47 s on 16 vCPUs (Intel Xeon)."]}}